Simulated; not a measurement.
{"reaction": "ZrF4 + SiH3 → ZrF3 + SiH3F", "what": "Abstraction in the gas: SiH3 takes F from Zr.", "about": "One reaction of two uncharged molecules in the gas. The first is a precursor for atomic layer or chemical vapour deposition, a fragment of one or the product of its earlier exchanges, and the other a co-reactant, etchant, by-product or radical that it may meet. Such reactions run where doses overlap, and are only analogues of those on a surface. The reaction was listed by rule, so the same pair may react faster in another way, and its molecules may never have been made. Each is taken as a monomer, though some, such as BH3 and many of Al's, dimerise. Formulas show which atoms are joined, and no multiple bonds.", "method": {"program": "PySCF 2.15.1, in Gaussian basis sets with density fitting. Elements beyond Kr have scalar-relativistic core potentials, and lighter ones no relativity.", "search": "The learned potential OrbMol-v2 searched each molecule's shapes, conformers and spins. It sought the path from random guesses with the bonds half made, and by drawing the free molecules together, and followed each saddle down on both sides. Isomers of one complex are taken to interconvert freely.", "structures": "The lowest few forms of each molecule and the lowest path's saddles were relaxed in ωB97X-D3(BJ), in def2-TZVP with def2-SVP on C and H. So were that path's intermediates, and the reactants' complex and the deepest one where the potential binds them by over 34 kJ/mol, in one whole spin. That functional also gave the harmonic vibrations (by finite differences), the dipoles, the Mayer bond orders and the Hirshfeld charges, whose free atoms are spherical, spin-restricted Hartree–Fock ones.", "energies": "Single points on those structures in def2-TZVPD, with no counterpoise correction. ωB97M-V is the main method, and each molecule has the spin that is lowest in it. Open shells are unrestricted, and so is a singlet saddle, pair's complex or molecule with a partly filled d shell, where ωB97X-D3(BJ) finds that lower. Those states were tested for stability only in that functional, from which the others start. The d⁰ molecules of Cr, Ru and Os were tested too, unless a doubt says otherwise, but are taken as open shells only where all four functionals prefer that by 8 kJ/mol or more, since exact exchange favours it. Other singlet molecules are restricted and untested. r²SCAN has no exact exchange, and usually puts barriers too low. Spin–orbit coupling is left out, but for the levels of free O, OH and halogen atoms, which are from separate first-order PBE0 runs in our DFT code.", "CCSD(T)": "On restricted Hartree–Fock orbitals with a frozen core, in def2-TZVPP, plus MP2's change on going to def2-QZVPP. It isn't extrapolated to a complete basis. Transition metals' outer s and p shells, and the d shells of Ga to Br and In to I, are correlated in these valence bases with no counterpoise correction, which overbinds their saddles and complexes (by up to 26 kJ/mol, or 39%, in a few tests in MP2).", "thermal_terms": "Ideal gases at 1 bar, of rigid rotors with unscaled harmonic vibrations, each in one conformer. The entropy of modes under about 100 cm⁻¹ is damped by Grimme's formula. All the methods share these terms.", "rates": "Transition-state theory from the free reactants over each saddle, with Eckart's tunnelling. That is in series with their meeting, as hard spheres 5 Å across, and with the products' parting, by detailed balance with such a meeting (or for a single product, with its falling apart at kT/h). They're forward rates, in the limit of high pressure, with any complex in a steady state. An error of 10 kJ/mol changes one eightfold at 300 °C. The shared entropies' error can be tenfold too, and isn't in the spread."}, "known_errors": ["Against measurements on small molecules, ωB97M-V missed three of our five marks. Its reaction enthalpies are off by 7 kJ/mol on average (8%) in 27 cases with no transition metal, which passed, and by 20 (24%) in 14 with one, which missed. Its 16 rates of abstraction are off threefold on average, which passed. Its 12 other rates are off twentyfold, and their changes between like cases by 106%, which missed. The worst are its only two of transition metals: Ti(NMe2)4 with NH3 is ten million times too slow, for no known reason, and Fe(CO)4 with H2, which changes spin, 20,000 times too fast. Its 20 activation energies are off by 7 kJ/mol (42%), which missed. In that order CCSD(T), which lacks that Ti case, is off by 6%, 16%, elevenfold, eightfold and 21%. Four more cases have no calculated rate. Nearly all the rates are of silanes and germanes, and none is of Mo, W, Ru, Rh or Ir, nor of an exchange between centres, a silylation, an addition to an oxo or a transfer of O.", "In 47 random cases with a rate, most of them small, a separate search from other random starts gave one over ten times higher in 1 (2%), by 300,000 times, and over ten times lower in 2.", "DFT refines only the potential's lowest saddle for a stage, unless that fails. "], "molecules": {"ZrF4": {"spin": "singlet", "reacting_bonds": ["Zr–F 1.90 Å, order 0.92"], "charges_e": ["Zr +1.06"], "dipole_D": 0.01, "symmetry_number": 12}, "SiH3": {"spin": "doublet", "dipole_D": 0.01, "symmetry_number": 3}, "ZrF3": {"spin": "doublet", "charges_e": ["Zr +0.85"], "dipole_D": 0.03, "symmetry_number": 6}, "SiH3F": {"spin": "singlet", "reacting_bonds": ["Si–F 1.61 Å, order 1.06"], "charges_e": ["Si +0.43"], "dipole_D": 1.32, "symmetry_number": 3}}, "reaction_enthalpy_at_298_K_kJ_mol": {"ωB97M-V": 17.9, "PW6B95-D3(BJ)": 22.3, "PBE0-D3(BJ)": 31.3, "r²SCAN-D4": 40.0, "CCSD(T)": 25.5, "range": "22.1 kJ/mol, 81% of their mean size", "signs": "agree"}, "of_which_zero_point_kJ_mol": 8.8, "reaction_entropy_at_298_K_J_mol_K": 12.6, "ωB97M-V_reaction_free_energy_at_1_bar_kJ_mol": {"100 °C": 13.6, "200 °C": 13.0, "300 °C": 12.7, "400 °C": 12.6}, "paths": [{"whole_spin": "doublet", "tries": 192, "path": "The lowest found. A lower one may exist.", "stages": [{"saddle_between": "the reactants' complex and the products' complex, by descents in DFT", "imaginary_mode_cm-1": "160i", "enthalpy_over_the_free_reactants_at_298_K_kJ_mol": {"ωB97M-V": 34.4, "PW6B95-D3(BJ)": 27.6, "PBE0-D3(BJ)": 30.4, "r²SCAN-D4": 28.9, "CCSD(T)": 42.9, "range": "15.3 kJ/mol, 47% of their mean size", "signs": "agree"}, "of_which_zero_point_kJ_mol": 7.7, "entropy_at_298_K_J_mol_K": -127.7, "parting": ["Zr–F 2.14 Å, order 0.40"], "forming": ["Si–F 1.88 Å, order 0.54"], "other_bonds_between_the_two": ["Zr–Si 2.84 Å, order 0.53"], "charge_on_the_first_reactants_atoms_e": -0.11, "spin_on_them": 0.54, "structure_Å": "Zr 0.00 0.00 0.00; F 1.02 0.16 1.60; F -0.18 0.93 -1.92; F -1.77 0.47 0.51; F 0.31 -1.75 -0.66; Si 1.33 1.97 -1.54; H 0.68 3.17 -0.97; H 2.67 1.76 -0.89; H 1.61 2.09 -2.99"}], "lowest_complexes_found": [{"what": "the reactants' complex", "enthalpy_over_the_free_reactants_at_298_K_kJ_mol": {"ωB97M-V": -8.8, "PW6B95-D3(BJ)": -17.0, "PBE0-D3(BJ)": -15.9, "r²SCAN-D4": -16.5, "range": "8.2 kJ/mol, 56% of their mean size", "signs": "agree"}, "entropy_at_298_K_J_mol_K": -114.9, "parting": ["Zr–F 1.91 Å, order 0.90"], "forming": ["Si–F 3.28 Å, order 0.00"], "other_bonds_between_the_two": ["Zr–Si 3.23 Å, order 0.19"], "charge_on_the_first_reactants_atoms_e": -0.15, "spin_on_them": 0.23}, {"what": "the products' complex", "enthalpy_over_the_free_reactants_at_298_K_kJ_mol": {"ωB97M-V": -16.5, "PW6B95-D3(BJ)": -10.7, "PBE0-D3(BJ)": 2.6, "r²SCAN-D4": 5.9, "range": "22.4 kJ/mol, 251% of their mean size", "signs": "differ"}, "entropy_at_298_K_J_mol_K": -117.4, "parting": ["Zr–F 2.38 Å, order 0.16"], "forming": ["Si–F 1.66 Å, order 0.85"], "charge_on_the_first_reactants_atoms_e": -0.27, "spin_on_them": 0.99}]}], "rates": {"°C": [100, 200, 300, 400], "log10_rate_constant_cm3_per_molecule_and_s": {"ωB97M-V": [-18.0, -16.8, -16.1, -15.5], "PW6B95-D3(BJ)": [-17.0, -16.1, -15.4, -15.0], "PBE0-D3(BJ)": [-17.4, -16.4, -15.7, -15.2], "r²SCAN-D4": [-17.2, -16.2, -15.6, -15.1], "CCSD(T)": [-19.2, -17.8, -16.8, -16.2], "range": [2.2, 1.7, 1.4, 1.2]}, "ωB97M-V_log10_chance_per_collision": [-8.6, -7.5, -6.8, -6.3], "ωB97M-V_limited_at_300_°C_by": "a saddle", "ωB97M-V_tunnelling_factor_at_the_highest_saddle": [1.0, 1.0, 1.0, 1.0]}, "run_times": ["search over shapes, conformers and spins, with the learned potential OrbMol-v2, 4 runs (4 to 5 atoms): 12 to 18 s each on 4 vCPUs (AMD EPYC, Intel Xeon).", "ωB97X-D3(BJ) relaxations and vibrations, and single points in four functionals, in PySCF (5 atoms): 78 s on 8 vCPUs (AMD EPYC).", "ωB97X-D3(BJ) relaxations and vibrations, and single points in four functionals, in PySCF, 2 runs (4 to 5 atoms): 22 to 30 s each on 4 vCPUs (AMD EPYC).", "ωB97X-D3(BJ) relaxations and vibrations, and single points in four functionals, in PySCF (4 atoms): 125 s on 16 vCPUs (AMD EPYC).", "search for a reaction's path, with the learned potential OrbMol-v2, 2 runs (9 atoms): 161 to 284 s each on 16 vCPUs (AMD EPYC).", "ωB97X-D3(BJ) saddle search and vibrations, and single points in four functionals, in PySCF (9 atoms): 1,391 s on 8 vCPUs (AMD EPYC).", "ωB97X-D3(BJ) relaxation of a complex, its vibrations, and single points in four functionals, in PySCF, 2 runs (9 atoms): 545 to 577 s each on 8 vCPUs (AMD EPYC).", "CCSD(T) in a triple-zeta basis, and MP2 in that and a quadruple-zeta one, in PySCF (9 atoms): 2,983 s on 16 vCPUs (AMD EPYC).", "CCSD(T) in a triple-zeta basis, and MP2 in that and a quadruple-zeta one, in PySCF, 2 runs (4 to 5 atoms): 151 to 234 s each on 8 vCPUs (AMD EPYC).", "CCSD(T) in a triple-zeta basis, and MP2 in that and a quadruple-zeta one, in PySCF, 2 runs (4 to 5 atoms): 16 to 18 s each on 4 vCPUs (AMD EPYC)."]}